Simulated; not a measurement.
{"material": "Fm-3m Ag(100) on Cmcm BaZnOS(010)", "family": "metals on semiconductors and insulators", "design": {"substrate": "BaZnOS", "film": "Ag", "fit": 1}, "method": "One abrupt interface between two stoichiometric slabs in vacuum, at 0 K, with the film strained to the substrate. Indices are on the axes of each space group's standard setting. Each crystal was relaxed beforehand in r²SCAN+rVV10 in VASP. The learned potential PET-MAD ranked its faces and endings, and with D3 chose the arrangement, and but for magnetic metals and some other magnets set the film's thinning and inner displacements and each slab's far face, which DFT holds as they are. r²SCAN+rVV10 in our DFT code (PAW, 480 eV, dipole correction) relaxed up to 6 Å on each side of the interface, and the same atoms of each slab alone, for up to three pairs of endings. The values are those of the pair with the highest work of separation less the cost of its two cuts, which is the potential's less what the bare slabs gain in DFT. Band edges are those of the unstrained bulk crystals in HSE06, plus any spin–orbit shift from r²SCAN in VASP, lined up by the atoms' potentials in each slab's middle, and followed to the interface along any field there.", "check_against_measurements": {"summary": "The barriers were compared with published measurements on 249 pairs, whatever face was measured and with a pair's two barriers related by its measured gap, and were 0.45 eV off for electrons and 0.53 for holes (root mean square), with the largest misses on wide gaps. Their differences between two substrates under one metal beat predicting none, though for electrons only narrowly without the gaps of over 5 eV, but those between two metals on one substrate didn't: they were 0.44 eV off against 0.38, though 70% of those measured at 0.2 eV or more had the right sign. The works were compared with those of 62 pairs, mostly from liquid drops on ceramics or glass and then raised by 28% (the median by which the solid metals' calculated surface energies exceed their liquids' measured surface tensions), and were 0.76 J/m² too high on average, most of all on nitrides, SiC and diamond, and their differences were worse than predicting none (1.04 against 0.54 J/m²). The dipole is unchecked. Where two metals' barriers were calculated to differ by 0.65 eV or more, the measured difference was typically a third of that, so a ranking of metals is the calculation's, and may not hold in real contacts. The 25 electron barriers that were calculated at 0.6 eV or less, with 1.5 eV or more for holes, were 0.5 eV too low on average. About a fifth of the library was added after this comparison: most of its magnets, ordered alloys and semimetals, every crystal of over 24 atoms, and those with Pr, Nd or a noble gas. Eleven electron barriers with those metals, seven of them Cr's, were then 0.77 eV off, or 0.43 without Cr on BN, which was 2.2 eV too low. Three more were stopped unfinished.", "properties": {"electron barrier": {"bar": "missed, with an error in a change of substrate of 0.63 eV, against a bar of 0.40 and 1.31 for predicting no change", "least_change_taken_as_resolved": "0.65 eV"}, "hole barrier": {"bar": "missed, with an error in a change of substrate of 0.80 eV, against a bar of 0.40 and 1.71 for predicting no change", "least_change_taken_as_resolved": "0.8 eV"}}, "failed": {"a barrier's change between two metals on one substrate": "an error of 0.44 eV, against a bar of 0.40 and 0.38 for predicting no change", "work of separation": "an error in a change of 1.04 J/m², against a bar of 0.45 and 0.54 for predicting no change"}}, "known_limit": "Against measurements of liquid metals on crystals with a gap, this method's works of separation did worse than predicting no change. They are those of ideal, clean faces, and can be many times the measured ones, above all on diamond, SiC and nitrides. Our DFT code often warns that a k-mesh, which is shifted off Γ, lacks the crystal's symmetry. For 107 bulk crystals with that warning, the HSE06 gaps were within 0.1 eV of VASP's. Its effect on the slabs is untested.", "warnings": ["Nothing tests how far the two crystals would react in time, or whether this interface could be grown. Other faces, endings or oxygen contents can give very different values."], "substrate": {"formula": "BaZnOS", "space_group": "Cmcm", "lattice_lengths_A": [3.932, 12.838, 6.094], "face": "(010)", "cells_in_the_ending": 1, "outer_planes_before_relaxing": "S, BaZn at 1.2 Å, O₂ at 2.5 Å", "on_the_relaxed_bare_face": "each element's outermost atom lies at a depth of 0.0 Å for S, 1.2 Å for Zn, 1.2 Å for Ba and 2.5 Å for O", "hse06_gap_eV": 3.38, "r2scan_rvv10_gap_without_spin_orbit_coupling_eV": 2.62, "spin_orbit_coupling_included": true, "bare_ionisation_energy_eV": 6.29, "bare_electron_affinity_eV": 2.91}, "film": {"formula": "Ag", "space_group": "Fm-3m", "lattice_lengths_A": [4.083, 4.083, 4.083], "face": "(100)", "cells_in_the_ending": 1, "outer_planes_before_relaxing": "Ag, Ag at 2.0 Å", "note": "The lattice lengths are the unstrained crystal's, and the bare levels the strained film's.", "bare_work_function_eV": 4.3}, "fit": "6 cells of Ag(100) on 2 of BaZnOS(010), with [001] along [100], in 47.9 Å² and 84 atoms; the film is strained by −0.5% and −3.7% in the plane and +2.9% along its normal", "values": {"electron_barrier_eV": 0.72, "hole_barrier_eV": 2.66, "work_of_separation_J_per_m2": 0.78, "shortest_distance_across_A": 2.69, "interface_dipole_eV": 0.68}, "standard_errors": {}, "definitions": {"electron_barrier_eV": "The substrate's conduction edge less the Fermi level.", "hole_barrier_eV": "The Fermi level less the substrate's valence edge.", "work_of_separation_J_per_m2": "The energy to part the interface into two relaxed slabs, with the film still strained.", "shortest_distance_across_A": "The shortest distance between an atom of the substrate and one of the film.", "interface_dipole_eV": "How far joining raises the film's levels against the substrate's, from where a common vacuum level puts them."}, "search": ["the learned potential PET-MAD, with D3's dispersion, relaxed 32 placings, and has a work of separation of 0.82 J/m² for this one", "BaZnOS ends, before relaxing and in one cell of its face, in S, BaZn at 1.2 Å, O₂ at 2.5 Å"], "other_endings": [], "bonding": "shortest distance across 2.69 Å (Ag–S, the film's atom first); contacts within 1.17 times their covalent radii and 0.7 Å of both atoms' shortest: Ag–S 8.3 per nm² at 2.69–2.79 Å, Ag–Ba 4.2 per nm² at 3.53–3.60 Å", "structure": {"cell_A": [[3.932, 0.0, 0.0], [0.0, 12.189, 0.0], [0.0, 0.0, 44.8]], "symbols": "S Ba Zn O O Zn Ba S S Ba Zn O O Zn Ba S S Ba Zn O O Zn Ba S S Ba Zn O O Zn Ba S S Ba Zn O O Zn Ba S S Ba Zn O O Zn Ba S Ag Ag Ag Ag Ag Ag Ag Ag Ag Ag Ag Ag Ag Ag Ag Ag Ag Ag Ag Ag Ag Ag Ag Ag Ag Ag Ag Ag Ag Ag Ag Ag Ag Ag Ag Ag", "substrate_atoms": 48, "positions_from_the_learned_potential_A": [[1.96, 1.52, 7.18], [1.97, 4.57, 8.35], [3.93, 1.52, 8.35], [3.93, 3.07, 9.64], [3.93, 12.15, 9.63], [3.93, 4.57, 10.93], [1.97, 1.53, 10.98], [1.97, 4.57, 12.12], [0.0, 1.52, 13.58], [0.0, 4.57, 14.69], [1.97, 1.52, 14.8], [1.97, 3.05, 16.06], [1.97, 0.0, 16.06], [1.97, 4.57, 17.32], [3.93, 1.52, 17.43], [0.0, 4.57, 18.54], [1.96, 1.52, 20.0], [1.97, 4.57, 21.07], [3.93, 1.52, 21.2], [3.93, 3.01, 22.5], [3.93, 0.02, 22.49], [0.0, 4.57, 23.71], [1.97, 1.52, 23.83], [1.97, 4.56, 24.89], [1.96, 7.62, 7.18], [1.97, 10.66, 8.35], [3.93, 7.62, 8.35], [3.93, 9.17, 9.64], [3.93, 6.06, 9.63], [3.93, 10.66, 10.93], [1.97, 7.62, 10.98], [1.97, 10.67, 12.12], [0.0, 7.62, 13.58], [0.0, 10.67, 14.69], [1.97, 7.62, 14.8], [1.97, 9.14, 16.06], [1.97, 6.09, 16.06], [1.97, 10.67, 17.32], [3.93, 7.62, 17.43], [0.0, 10.67, 18.54], [1.97, 7.62, 20.0], [1.97, 10.66, 21.07], [3.93, 7.62, 21.2], [3.93, 9.11, 22.5], [0.01, 6.11, 22.49], [0.0, 10.66, 23.71], [1.94, 7.61, 23.83], [1.97, 10.67, 24.89], [3.11, 5.58, 37.62], [1.15, 5.58, 35.55], [3.12, 5.58, 33.44], [1.16, 5.58, 31.34], [3.13, 5.57, 29.24], [1.15, 5.63, 27.16], [3.11, 9.64, 37.62], [1.15, 9.64, 35.55], [3.12, 9.64, 33.44], [1.16, 9.64, 31.34], [3.13, 9.66, 29.24], [1.16, 9.6, 27.16], [1.15, 7.61, 37.62], [3.12, 7.61, 35.55], [1.16, 7.61, 33.44], [3.13, 7.61, 31.34], [1.17, 7.61, 29.25], [3.16, 7.61, 27.18], [3.11, 1.51, 37.62], [1.15, 1.51, 35.55], [3.12, 1.52, 33.44], [1.15, 1.52, 31.34], [3.1, 1.52, 29.25], [1.1, 1.52, 27.21], [1.15, 11.67, 37.62], [3.12, 11.67, 35.55], [1.16, 11.67, 33.44], [3.11, 11.68, 31.35], [1.14, 11.66, 29.24], [3.11, 11.73, 27.14], [1.15, 3.55, 37.62], [3.12, 3.54, 35.55], [1.16, 3.55, 33.44], [3.11, 3.55, 31.35], [1.14, 3.57, 29.24], [3.11, 3.5, 27.14]], "relaxed_positions_A": [[1.96, 1.52, 7.18], [1.97, 4.57, 8.35], [3.93, 1.52, 8.35], [3.93, 3.07, 9.64], [3.93, 12.15, 9.63], [3.93, 4.57, 10.93], [1.97, 1.53, 10.98], [1.97, 4.57, 12.12], [0.0, 1.52, 13.58], [0.0, 4.57, 14.69], [1.97, 1.52, 14.8], [1.97, 3.05, 16.06], [1.97, 0.0, 16.06], [1.97, 4.57, 17.32], [3.93, 1.52, 17.43], [0.0, 4.57, 18.54], [1.96, 1.52, 19.98], [1.97, 4.57, 21.1], [3.93, 1.52, 21.19], [3.93, 3.01, 22.47], [3.93, 0.02, 22.47], [0.01, 4.57, 23.7], [1.97, 1.52, 23.84], [1.97, 4.56, 24.87], [1.96, 7.62, 7.18], [1.97, 10.66, 8.35], [3.93, 7.62, 8.35], [3.93, 9.17, 9.64], [3.93, 6.06, 9.63], [3.93, 10.66, 10.93], [1.97, 7.62, 10.98], [1.97, 10.67, 12.12], [0.0, 7.62, 13.58], [0.0, 10.67, 14.69], [1.97, 7.62, 14.8], [1.97, 9.14, 16.06], [1.97, 6.09, 16.06], [1.97, 10.67, 17.32], [3.93, 7.62, 17.43], [0.0, 10.67, 18.54], [1.97, 7.62, 19.98], [1.97, 10.66, 21.1], [3.94, 7.61, 21.19], [3.94, 9.11, 22.48], [0.01, 6.12, 22.47], [0.01, 10.66, 23.7], [1.97, 7.62, 23.84], [1.97, 10.67, 24.87], [3.1, 5.58, 37.67], [1.14, 5.58, 35.6], [3.11, 5.58, 33.49], [1.15, 5.59, 31.38], [3.12, 5.57, 29.29], [1.15, 5.62, 27.2], [3.1, 9.64, 37.67], [1.14, 9.64, 35.6], [3.11, 9.64, 33.49], [1.15, 9.64, 31.38], [3.12, 9.66, 29.29], [1.15, 9.61, 27.2], [1.14, 7.61, 37.67], [3.1, 7.61, 35.6], [1.14, 7.61, 33.49], [3.12, 7.61, 31.37], [1.16, 7.61, 29.29], [3.14, 7.61, 27.25], [3.1, 1.52, 37.67], [1.14, 1.51, 35.6], [3.11, 1.52, 33.49], [1.14, 1.52, 31.37], [3.09, 1.52, 29.3], [1.11, 1.52, 27.26], [1.14, 11.67, 37.67], [3.1, 11.67, 35.6], [1.14, 11.68, 33.49], [3.1, 11.68, 31.39], [1.13, 11.66, 29.29], [3.1, 11.72, 27.19], [1.14, 3.55, 37.67], [3.1, 3.55, 35.6], [1.14, 3.55, 33.49], [3.1, 3.55, 31.39], [1.13, 3.57, 29.29], [3.1, 3.51, 27.19]], "largest_force_eV_per_A": 0.062}, "run_times": ["structure search with the learned potential PET-MAD and D3 (84 atoms): 148 s on 16 vCPUs (AMD EPYC).", "r²SCAN+rVV10 potentials and edges of a bulk crystal in our DFT code (8 atoms): 7 s on 16 vCPUs (Intel Xeon).", "HSE06 band edges of a bulk crystal in our DFT code (8 atoms): 10 s on 16 vCPUs (AMD EPYC).", "r²SCAN+rVV10 relaxation of a slab in our DFT code, 3 runs (36 to 84 atoms): 23 to 284 s each on 16 vCPUs (AMD EPYC, Intel Xeon).", "r²SCAN+rVV10 single point of a slab in our DFT code, 3 runs (36 to 84 atoms): 42 to 341 s each on 16 vCPUs (AMD EPYC)."]}